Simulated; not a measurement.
{"subject": "Diffusion of the Al vacancy along the coincidence interface of Al-terminated θ-CuAl2(001) with Ti(0001)", "series": ["Vacancies, alone or with a guest, diffusing along the coincidence interface of Al-terminated θ-CuAl2(001) with Ti(0001), in which the moving element changes", "Diffusion of the Al vacancy along interfaces of CuAl2 (θ phase), in which the liner or cap changes"], "method": "Plane-wave PAW r²SCAN, at a cutoff of 450 eV, with no spin–orbit coupling, zero-point energy, tunnelling or entropy. The periodic cell has 150 sites and one defect, 8.5 Å from its images. Its size is fixed, as are the atoms at its second interface, 12.4 Å away through the CuAl2 and 9.2 Å on the other side. The perfect crystal's cell has 96 sites, and meshes that are about as dense. A learned potential proposed the defect's forms and the hops between them, some of several atoms at once, from 4.5 Å into the CuAl2, where heights are negative, to 1.0 Å beyond the interface. An optimiser of ours then relaxed on r²SCAN's forces the forms that might be lowest, and the forms and saddles of the lowest routes, aiming at 0.03 eV/Å, on 4 k-points and with a Gaussian smearing of 0.25 eV. Those runs had no spin. Hops in which atoms pass from site to site in a ring round the cell, or that take an antisite about half its width from the rest of the defect, were left out. Each relaxed hop was traced from end to end, in steps that move no atom by more than about 1 Å, so a short one may have no points but its ends and its top. No frequencies were calculated. Each energy is a single point on 26 k-points, with a search for lower electronic states, extrapolated from a smearing of 0.15 eV. There the program solves a few k-points and interpolates to the rest, and the search's trials take a coarser mesh. The other methods are such single points on r²SCAN's deciding structures, on 26 k-points, scaled to their own volume of CuAl2: PBEsol (360 eV, lengths × 1.0011) and RPBE (360 eV, lengths × 1.0199). Lengths, charges and moments are r²SCAN's. A route is a chain of hops that carries the defect on without end, at least partly along the named direction, and its migration barrier is its highest point over that defect's lowest form. Either element could hop into the vacancy, making antisites near it (up to three in the search's starts), so the defect is any such group that lacks one Al atom, and it travels whole. Routes that need a second vacancy are left out. The clean interface has the crystal's composition, and a strongly bound defect may mean that a real one doesn't. Each migration barrier counts from the lowest state in its own cell, so where the interface binds the mover it can have a higher one than the crystal and still carry more.", "known_errors": "In random cases without a gap, a second search, twice as hard and on another potential, changed the easiest direction's value by 0.03 eV on average (2% of the mean value), and by over 0.1 eV in 4 of 32, and the other direction's by 0.02 eV on average (1% of the mean value), and by over 0.1 eV in 3 of 32. In tests, mostly of metals' grain boundaries, a new search in a cell of about twice the area changed the easiest direction's value by 0.15 eV on average (8% of the mean value), and by over 0.1 eV in 7 of 12, and the other direction's by 0.13 eV on average (6% of the mean value), and by over 0.1 eV in 3 of 11. One ordered boundary or interface at 0 K isn't a real one, which is more disordered and has many routes. ", "lab_check": "This sort missed its lab check, of activation energies along wires' interfaces. Differences between liners or caps were off by 0.39 eV, or 128% of their measured size. Real liners and caps are often amorphous, and ours are crystals.", "clean_interface": {"method": "r²SCAN", "surface_cells_of_wire_and_partner": [3, 15], "angle_between_their_shortest_lattice_vectors_deg": 15.0, "wire_strain_percent": 0, "partner_principal_strains_percent": [0.1, -3.6], "wire_thickness_A": 12.4, "partner_thickness_A": 9.3, "wire_atoms_in_a_full_layer": 18, "wire_atoms_added_at_the_interface": 0, "wires_outer_layers": [{"atoms": 18, "spacing_from_the_partners_first_layer_A": 2.48}], "pairs_across_the_interface": {"Al-Ti": {"shortest_A": 2.63, "within_3.37_A": {"pairs_per_nm2": 43.5, "mean_A": 2.87}}, "Cu-Ti": {"shortest_A": 2.8, "within_3.5_A": {"pairs_per_nm2": 5.6, "mean_A": 2.9}}}, "work_of_separation_J_m2": 3.29, "parted_face": "The faces keep the interface's own arrangement or number of atoms, so they aren't both perfect.", "work_of_adhesion_against_a_perfect_face_J_m2": 3.26, "work_of_parting_one_layer_within_the_wire_J_m2": 2.17, "partner": "Every layer of it has distorted, by 0.51 to 0.76 Å.", "doubts": ["Some of these results are doubtful; see the notes after them."], "found_by": "learned potentials' searches over translations and the number of the wire's formula units, with the lowest forms relaxed in r²SCAN. The orientation and termination were chosen, and the interface was kept sharp.", "notes_on_the_results": {"doubts": ["It has an electronic state 0.10 eV a cell below the one in which it was relaxed."]}}, "doubts": ["Some of these results are doubtful; see the notes after them."], "in_the_perfect_crystal": [{"defect": "the Al vacancy", "searched": {"PET-MAD": {"starts": 163, "forms": 129, "paths": 31}, "r²SCAN": {"forms": 8, "paths": 2}}, "forms": [{"form": "A", "emptiest_Al_site_before_it_was_emptied": {"neighbours_A": {"Cu": [2.56, 2.56, 2.56, 2.56], "Al": [2.7, 2.85, 2.85, 3.07, 3.07, 3.07, 3.07, 3.19, 3.19, 3.19, 3.19]}, "next_atom_beyond_those_A": 4.24, "Voronoi_volume_A3": 15.6}, "nearest_atom_to_that_site_now_A": 2.59, "over_the_lowest_form_eV": {"r²SCAN": 0.0}}, {"form": "B", "antisites": ["Cu on Al, 2.6 Å from the empty site"], "element_of_the_empty_site": "Cu", "emptiest_Cu_site_before_it_was_emptied": {"neighbours_A": {"Cu": [2.4, 2.4], "Al": [2.56, 2.56, 2.56, 2.56, 2.56, 2.56, 2.56, 2.56]}, "next_atom_beyond_those_A": 4.24, "Voronoi_volume_A3": 12.1}, "nearest_atom_to_that_site_now_A": 2.32, "over_the_lowest_form_eV": {"r²SCAN": 0.28}}, {"form": "C", "antisites": ["Cu on Al, 4.2 Å from the empty site"], "element_of_the_empty_site": "Cu", "emptiest_Cu_site_before_it_was_emptied": {"neighbours_A": {"Cu": [2.4, 2.4], "Al": [2.56, 2.56, 2.56, 2.56, 2.56, 2.56, 2.56, 2.56]}, "next_atom_beyond_those_A": 4.24, "Voronoi_volume_A3": 12.1}, "nearest_atom_to_that_site_now_A": 2.32, "over_the_lowest_form_eV": {"r²SCAN": 0.32}}, {"form": "D", "antisites": ["Cu on Al, 4.2 Å from the empty site"], "element_of_the_empty_site": "Cu", "emptiest_Cu_site_before_it_was_emptied": {"neighbours_A": {"Cu": [2.4, 2.4], "Al": [2.56, 2.56, 2.56, 2.56, 2.56, 2.56, 2.56, 2.56]}, "next_atom_beyond_those_A": 4.24, "Voronoi_volume_A3": 12.1}, "nearest_atom_to_that_site_now_A": 2.34, "over_the_lowest_form_eV": {"r²SCAN": 0.35}}, {"form": "E", "antisites": ["Al on Cu, 2.6 Å from the empty site", "Cu on Al, 3.2 Å from the empty site"], "element_of_the_empty_site": "Al", "emptiest_Al_site_before_it_was_emptied": {"neighbours_A": {"Cu": [2.56, 2.56, 2.56, 2.56], "Al": [2.7, 2.85, 2.85, 3.07, 3.07, 3.07, 3.07, 3.19, 3.19, 3.19, 3.19]}, "next_atom_beyond_those_A": 4.24, "Voronoi_volume_A3": 15.6}, "nearest_atom_to_that_site_now_A": 2.21, "over_the_lowest_form_eV": {"r²SCAN": 0.8}}, {"form": "F", "antisites": ["Al on Cu, 2.6 Å from the empty site", "Cu on Al, 3.2 Å from the empty site"], "element_of_the_empty_site": "Al", "emptiest_Al_site_before_it_was_emptied": {"neighbours_A": {"Cu": [2.56, 2.56, 2.56, 2.56], "Al": [2.7, 2.85, 2.85, 3.07, 3.07, 3.07, 3.07, 3.19, 3.19, 3.19, 3.19]}, "next_atom_beyond_those_A": 4.24, "Voronoi_volume_A3": 15.6}, "nearest_atom_to_that_site_now_A": 2.32, "over_the_lowest_form_eV": {"r²SCAN": 0.86}}, {"form": "G", "antisites": ["Al on Cu, 2.4 Å from the empty site", "Cu on Al, 2.6 Å from the empty site", "Cu on Al, 2.6 Å from the empty site"], "element_of_the_empty_site": "Cu", "emptiest_Cu_site_before_it_was_emptied": {"neighbours_A": {"Cu": [2.4, 2.4], "Al": [2.56, 2.56, 2.56, 2.56, 2.56, 2.56, 2.56, 2.56]}, "next_atom_beyond_those_A": 4.24, "Voronoi_volume_A3": 12.1}, "nearest_atom_to_that_site_now_A": 1.82, "over_the_lowest_form_eV": {"r²SCAN": 0.96}}], "main_hops": [{"hop": 1, "between_forms": ["A", "A"], "atoms_that_move_A": [["Al", 2.63]], "Al_at_the_top": {"neighbours_A": {"Al": [2.8, 2.8, 2.8, 2.8, 2.93, 2.93], "Cu": [3.2, 3.2, 3.2, 3.21, 3.21, 3.21, 3.21, 3.21]}, "next_atom_beyond_those_A": 3.71, "Voronoi_volume_A3": 19.8, "Bader_charge_e": 0.47}, "top_over_its_two_ends_eV": {"r²SCAN": [0.51, 0.51]}, "top_over_the_lowest_form_eV": {"r²SCAN": 0.51}}, {"hop": 2, "between_forms": ["A", "A"], "atoms_that_move_A": [["Al", 2.64]], "Al_at_the_top": {"neighbours_A": {"Cu": [2.33, 2.33]}, "next_atom_beyond_those_A": 2.78, "Voronoi_volume_A3": 19.0, "Bader_charge_e": 1.24}, "top_over_its_two_ends_eV": {"r²SCAN": [0.56, 0.56]}, "top_over_the_lowest_form_eV": {"r²SCAN": 0.56}}], "lowest_route_in_any_direction": {"hops_in_a_repeat": 2, "repeat_A": 4.87, "highest_hop": 2, "migration_barrier_eV": {"r²SCAN": 0.56, "PBEsol": 0.52, "RPBE": 0.51}}}], "at_the_interface": [{"defect": "the Al vacancy", "searched": {"PET-MAD": {"starts": 806, "forms": 182, "paths": 580}, "r²SCAN": {"forms": 24, "paths": 15, "further_tops_looked_at": 19}}, "forms": [{"form": "A", "antisites": ["Cu on Al, 2.7 Å from the empty site"], "atoms_between_sites": ["Al"], "element_of_the_empty_site": "Cu", "emptiest_Cu_site_before_it_was_emptied": {"height_A": -2.29, "neighbours_A": {"Cu": [2.4], "Al": [2.44, 2.46, 2.46, 2.52, 2.6, 2.66, 2.73, 2.75], "Ti": [2.92]}, "next_atom_beyond_those_A": 3.42, "Voronoi_volume_A3": 13.1}, "nearest_atom_to_that_site_now_A": 1.43, "host_atoms_well_off_their_sites": 1, "over_the_lowest_form_eV": {"r²SCAN": 0.0}}, {"form": "B", "antisites": ["Al on Cu, 4.2 Å from the empty site", "Cu on Al, 2.6 Å from the empty site", "Cu on Al, 4.8 Å from the empty site"], "atoms_between_sites": ["Al", "Al", "Ti", "Ti", "Ti"], "element_of_the_empty_site": "Cu", "emptiest_Cu_site_before_it_was_emptied": {"height_A": -2.15, "neighbours_A": {"Al": [2.42, 2.49, 2.56, 2.56, 2.56, 2.6, 2.61, 2.63], "Cu": [2.51], "Ti": [3.01]}, "next_atom_beyond_those_A": 3.84, "Voronoi_volume_A3": 13.1}, "nearest_atom_to_that_site_now_A": 2.0, "host_atoms_well_off_their_sites": 4, "over_the_lowest_form_eV": {"r²SCAN": 0.12}}, {"form": "C", "antisites": ["Cu on Al, 3.4 Å from the empty site"], "element_of_the_empty_site": "Cu", "emptiest_Cu_site_before_it_was_emptied": {"height_A": -2.29, "neighbours_A": {"Cu": [2.4], "Al": [2.44, 2.46, 2.46, 2.52, 2.6, 2.66, 2.73, 2.75], "Ti": [2.92]}, "next_atom_beyond_those_A": 3.42, "Voronoi_volume_A3": 13.1}, "nearest_atom_to_that_site_now_A": 1.95, "over_the_lowest_form_eV": {"r²SCAN": 0.17}}, {"form": "D", "antisites": ["Cu on Al, 3.4 Å from the empty site"], "atoms_between_sites": ["Al", "Al", "Cu"], "element_of_the_empty_site": "Cu", "emptiest_Cu_site_before_it_was_emptied": {"height_A": -2.29, "neighbours_A": {"Cu": [2.4], "Al": [2.44, 2.46, 2.46, 2.52, 2.6, 2.66, 2.73, 2.75], "Ti": [2.92]}, "next_atom_beyond_those_A": 3.42, "Voronoi_volume_A3": 13.1}, "nearest_atom_to_that_site_now_A": 1.66, "host_atoms_well_off_their_sites": 1, "over_the_lowest_form_eV": {"r²SCAN": 0.2}}, {"form": "E", "antisites": ["Cu on Al, 3.6 Å from the empty site"], "atoms_between_sites": ["Al", "Al"], "element_of_the_empty_site": "Al", "emptiest_Al_site_before_it_was_emptied": {"height_A": -3.58, "neighbours_A": {"Cu": [2.46, 2.46, 2.54, 2.65], "Al": [2.72, 2.72, 2.79, 2.88, 2.99]}, "next_atom_beyond_those_A": 3.09, "Voronoi_volume_A3": 15.1}, "nearest_atom_to_that_site_now_A": 1.42, "host_atoms_well_off_their_sites": 1, "over_the_lowest_form_eV": {"r²SCAN": 0.27}}, {"form": "F", "antisites": ["Cu on Al, 2.5 Å from the empty site"], "element_of_the_empty_site": "Cu", "emptiest_Cu_site_before_it_was_emptied": {"height_A": -2.27, "neighbours_A": {"Cu": [2.4], "Al": [2.43, 2.47, 2.49, 2.51, 2.63, 2.64, 2.68, 2.73], "Ti": [2.93]}, "next_atom_beyond_those_A": 3.48, "Voronoi_volume_A3": 13.1}, "nearest_atom_to_that_site_now_A": 2.07, "over_the_lowest_form_eV": {"r²SCAN": 0.34}}, {"form": "G", "antisites": ["Cu on Al, 2.5 Å from the empty site"], "element_of_the_empty_site": "Cu", "emptiest_Cu_site_before_it_was_emptied": {"height_A": -2.29, "neighbours_A": {"Cu": [2.4], "Al": [2.44, 2.46, 2.46, 2.52, 2.6, 2.66, 2.73, 2.75], "Ti": [2.92]}, "next_atom_beyond_those_A": 3.42, "Voronoi_volume_A3": 13.1}, "nearest_atom_to_that_site_now_A": 1.97, "over_the_lowest_form_eV": {"r²SCAN": 0.35}}, {"form": "H", "emptiest_Al_site_before_it_was_emptied": {"height_A": -3.58, "neighbours_A": {"Cu": [2.46, 2.46, 2.54, 2.65], "Al": [2.72, 2.72, 2.79, 2.88, 2.99]}, "next_atom_beyond_those_A": 3.09, "Voronoi_volume_A3": 15.1}, "nearest_atom_to_that_site_now_A": 2.19, "over_the_lowest_form_eV": {"r²SCAN": 0.35}}, {"form": "I", "emptiest_Al_site_before_it_was_emptied": {"height_A": -3.54, "neighbours_A": {"Cu": [2.51, 2.56, 2.59, 2.73], "Al": [2.71, 2.74, 2.78, 2.79, 2.97, 3.06, 3.09]}, "next_atom_beyond_those_A": 3.23, "Voronoi_volume_A3": 15.4}, "nearest_atom_to_that_site_now_A": 2.51, "over_the_lowest_form_eV": {"r²SCAN": 0.43}}, {"form": "J", "emptiest_Al_site_before_it_was_emptied": {"height_A": -3.54, "neighbours_A": {"Cu": [2.54, 2.56, 2.6, 2.64], "Al": [2.72, 2.73, 2.86, 2.91, 2.99, 3.01, 3.06]}, "next_atom_beyond_those_A": 3.23, "Voronoi_volume_A3": 15.6}, "nearest_atom_to_that_site_now_A": 2.57, "over_the_lowest_form_eV": {"r²SCAN": 0.44}}, {"form": "K", "emptiest_Al_site_before_it_was_emptied": {"height_A": -1.13, "neighbours_A": {"Cu": [2.49, 2.53], "Al": [2.63, 2.85, 2.88, 2.89], "Ti": [2.72, 2.78, 3.04]}, "next_atom_beyond_those_A": 3.16, "Voronoi_volume_A3": 16.6}, "nearest_atom_to_that_site_now_A": 1.86, "host_atoms_well_off_their_sites": 1, "over_the_lowest_form_eV": {"r²SCAN": 0.66}}, {"form": "L", "emptiest_Al_site_before_it_was_emptied": {"height_A": -3.46, "neighbours_A": {"Cu": [2.51, 2.56, 2.57, 2.68], "Al": [2.72, 2.77, 2.8, 2.82, 3.03, 3.06, 3.08]}, "next_atom_beyond_those_A": 3.22, "Voronoi_volume_A3": 15.5}, "nearest_atom_to_that_site_now_A": 2.41, "over_the_lowest_form_eV": {"r²SCAN": 0.77}}, {"form": "M", "emptiest_Al_site_before_it_was_emptied": {"height_A": -0.85, "neighbours_A": {"Cu": [2.49, 2.62], "Ti": [2.69, 2.79, 2.89, 2.98], "Al": [2.72, 2.79, 2.8, 2.83, 2.85]}, "next_atom_beyond_those_A": 3.38, "Voronoi_volume_A3": 15.6}, "nearest_atom_to_that_site_now_A": 1.56, "host_atoms_well_off_their_sites": 2, "over_the_lowest_form_eV": {"r²SCAN": 0.77}}], "main_hops": [{"hop": 1, "between_forms": ["F", "H"], "atoms_that_move_A": [["Al", 2.52], ["Al", 2.52], ["Cu", 2.09]], "Al_at_the_top": {"height_A": -3.18, "neighbours_A": {"Cu": [2.41, 2.53, 2.55, 2.71], "Al": [2.78, 2.92, 2.97]}, "next_atom_beyond_those_A": 3.12, "Voronoi_volume_A3": 16.9, "moment_muB": 0.0}, "top_over_its_two_ends_eV": {"r²SCAN": [0.6, 0.59]}, "top_over_the_lowest_form_eV": {"r²SCAN": 0.94}}, {"hop": 2, "between_forms": ["I", "J"], "atoms_that_move_A": [["Al", 3.13]], "Al_at_the_top": {"height_A": -3.42, "neighbours_A": {"Cu": [2.39, 2.49, 2.5, 2.55], "Al": [2.55, 2.61, 2.69]}, "next_atom_beyond_those_A": 3.22, "Voronoi_volume_A3": 17.8, "moment_muB": -0.0}, "top_over_its_two_ends_eV": {"r²SCAN": [0.51, 0.5]}, "top_over_the_lowest_form_eV": {"r²SCAN": 0.94}}, {"hop": 3, "between_forms": ["M", "K"], "atoms_that_move_A": [["Al", 2.29], ["Al", 1.83], ["Ti", 1.21]], "Al_at_the_top": {"height_A": -1.04, "neighbours_A": {"Cu": [2.36, 2.44], "Ti": [2.52, 2.68], "Al": [2.71, 2.89, 2.93]}, "next_atom_beyond_those_A": 3.13, "Voronoi_volume_A3": 16.6, "moment_muB": -0.0}, "top_over_its_two_ends_eV": {"r²SCAN": [0.23, 0.35]}, "top_over_the_lowest_form_eV": {"r²SCAN": 1.0}}, {"hop": 4, "between_forms": ["J", "L"], "atoms_that_move_A": [["Al", 3.0]], "Al_at_the_top": {"height_A": -3.38, "neighbours_A": {"Cu": [2.44, 2.47, 3.02], "Al": [2.64, 2.68, 2.84, 2.87, 2.92, 2.92]}, "next_atom_beyond_those_A": 3.25, "Voronoi_volume_A3": 17.6, "moment_muB": -0.0}, "top_over_its_two_ends_eV": {"r²SCAN": [0.6, 0.27]}, "top_over_the_lowest_form_eV": {"r²SCAN": 1.04}}], "lowest_route_along_[010]": {"hops_in_a_repeat": 13, "repeat_A": {"[010]": 12.0, "[-100]": 6.0}, "highest_hop": 4, "migration_barrier_eV": {"r²SCAN": 1.04, "PBEsol": 1.2, "RPBE": 0.96}}, "lowest_route_along_[-100]": {"hops_in_a_repeat": 13, "repeat_A": {"[010]": 12.0, "[-100]": 6.0}, "highest_hop": 4, "migration_barrier_eV": {"r²SCAN": 1.04, "PBEsol": 1.2, "RPBE": 0.96}}}], "result": {"in the perfect crystal": {"migration_barrier_eV": {"r²SCAN": 0.56, "PBEsol": 0.52, "RPBE": 0.51}}, "along [010]": {"migration_barrier_eV": {"r²SCAN": 1.04, "PBEsol": 1.2, "RPBE": 0.96}}, "along [-100]": {"migration_barrier_eV": {"r²SCAN": 1.04, "PBEsol": 1.2, "RPBE": 0.96}}, "segregation_energy_eV_negative_if_bound": {"r²SCAN": -0.57, "PBEsol": -0.49, "RPBE": -0.52}, "easiest_top_over_the_lowest_state_in_the_perfect_crystal_eV": {"r²SCAN": 0.47, "PBEsol": 0.71, "RPBE": 0.44}, "easiest_direction_less_the_perfect_crystal_eV": {"r²SCAN": 0.49, "PBEsol": 0.67, "RPBE": 0.45}, "agreement": "The methods agree on the sign. In r²SCAN, PBEsol and RPBE the migration barrier is higher along the interface. They span 0.22 eV, or 33% of the largest.", "with_the_segregation_energy_counted": {"about": "That difference plus the segregation energy is the change in the activation energy of the flux that this defect carries, while it's dilute and in equilibrium with the perfect crystal. A strongly bound one soon fills its sites, and then gains less. Another defect may carry more.", "easiest_direction_less_the_perfect_crystal_eV": {"r²SCAN": -0.08, "PBEsol": 0.19, "RPBE": -0.07}, "agreement": "The methods disagree on the sign. In r²SCAN and RPBE that flux has a lower activation energy along the interface. In PBEsol that flux has a higher activation energy along the interface. They span 0.27 eV, or 142% of the largest."}, "log10_rates": {"about": "The common logarithm of (kT/h) exp(−E/kT), per second, with that migration barrier as E. The prefactor is assumed, and entropies and correlation are left out, so it may be off by a few powers of ten. It's for a defect that is already there.", "at_100_C": {"easiest direction": {"r²SCAN": -1.2, "PBEsol": -3.3, "RPBE": -0.1, "spread": 3.2}, "perfect crystal": {"r²SCAN": 5.3, "PBEsol": 5.9, "RPBE": 6.0, "spread": 0.7}}, "at_400_C": {"easiest direction": {"r²SCAN": 5.4, "PBEsol": 4.2, "RPBE": 6.0, "spread": 1.8}, "perfect crystal": {"r²SCAN": 9.0, "PBEsol": 9.3, "RPBE": 9.3, "spread": 0.3}}}}, "structures": {"of": "the Al vacancy, at the interface, relaxed in r²SCAN", "cell_A": [[6.0007, 6.0007, 0.0], [-12.0015, 6.0007, 0.0], [-1.7239, -0.3663, 21.6312]], "interface_at_z_A": 10.82, "symbols": "Cu Cu Cu Cu Cu Cu Ti Ti Ti Ti Ti Ti Ti Ti Ti Ti Ti Ti Ti Ti Ti Al Al Al Al Al Al Al Al Al Al Al Al Cu Cu Cu Cu Cu Cu Cu Cu Cu Cu Cu Cu Cu Cu Cu Cu Cu Cu Cu Cu Cu Cu Cu Cu Ti Ti Ti Ti Ti Ti Ti Ti Ti Ti Ti Ti Ti Ti Ti Ti Ti Ti Ti Ti Ti Ti Ti Ti Ti Ti Ti Ti Ti Ti Ti Ti Ti Ti Ti Ti Ti Ti Ti Ti Ti Ti Ti Ti Ti Al Al Al Al Al Al Al Al Al Al Al Al Al Al Al Al Al Al Al Al Al Al Al Al Al Al Al Al Al Al Al Al Al Al Al Al Al Al Al Al Al Al Al Al Al Al Al", "lowest_form_A": [[-4.83, 5.66, 0.28], [-3.94, 8.69, 21.19], [-8.02, 9.75, 20.71], [-11.01, 6.67, 20.82], [-2.58, 4.21, 20.7], [0.56, 7.34, 20.68], [3.6, 5.19, 18.62], [-7.49, 8.6, 18.37], [0.92, 6.16, 18.39], [1.77, 3.11, 19.14], [-9.32, 6.45, 18.86], [-2.06, 6.85, 19.25], [-0.96, 4.06, 18.81], [-0.3, 1.35, 18.57], [-5.5, 10.45, 19.29], [-4.8, 7.58, 18.87], [-3.84, 4.97, 18.5], [-3.01, 1.9, 19.3], [-6.55, 5.34, 19.23], [-6.14, 2.64, 18.61], [-8.75, 3.72, 18.66], [-6.83, 7.6, 20.86], [-7.43, 2.85, 21.2], [-4.1, 6.19, 21.25], [-4.16, 10.4, 0.41], [-1.38, 0.16, 21.08], [-7.83, 8.62, 0.28], [-9.13, 5.1, 21.09], [-0.52, 2.74, 21.1], [-0.83, 5.59, 21.53], [-1.54, 2.36, 0.47], [1.98, 5.35, 20.95], [-4.91, 3.7, 20.84], [-3.8, 7.74, 1.35], [-6.71, 4.48, 1.49], [-9.99, 7.73, 1.4], [-6.84, 10.79, 1.32], [2.15, 7.59, 1.4], [-0.98, 4.76, 1.41], [-6.87, 4.68, 3.87], [-3.89, 7.73, 3.84], [-6.82, 10.63, 3.76], [-9.85, 7.66, 3.79], [-0.93, 4.69, 3.83], [-3.86, 1.65, 3.79], [-3.85, 7.73, 6.3], [-6.84, 4.66, 6.26], [-9.87, 7.67, 6.2], [-6.81, 10.62, 6.22], [-3.88, 1.59, 6.15], [-0.92, 4.66, 6.28], [-6.72, 4.6, 8.71], [-3.81, 7.72, 8.86], [-6.81, 10.72, 8.88], [-10.08, 7.82, 8.63], [-4.05, 5.4, 9.76], [-3.67, 1.58, 8.56], [-3.34, 1.27, 11.41], [-8.48, 9.83, 12.24], [-0.1, 7.6, 12.12], [1.03, 4.99, 11.87], [-10.39, 8.01, 11.34], [-3.26, 8.28, 11.66], [-1.76, 5.73, 11.15], [-1.02, 2.68, 11.96], [-6.38, 11.89, 11.69], [-5.94, 9.08, 11.7], [-4.89, 6.2, 12.36], [-3.6, 3.95, 12.12], [-7.74, 7.15, 11.98], [-7.03, 4.44, 11.54], [-9.74, 4.94, 12.19], [3.82, 5.81, 13.93], [-7.26, 8.43, 14.48], [1.19, 6.09, 14.38], [1.47, 3.39, 14.03], [-9.46, 6.92, 14.03], [-2.17, 7.02, 13.91], [-1.0, 4.61, 13.91], [-0.07, 1.27, 14.36], [-5.73, 10.62, 14.1], [-4.6, 8.16, 14.14], [-3.61, 4.91, 14.7], [-3.19, 2.29, 14.1], [-6.9, 5.8, 14.18], [-5.66, 3.45, 14.02], [-8.39, 3.63, 14.28], [-3.03, 0.63, 16.49], [-8.7, 9.99, 16.1], [-0.32, 7.58, 16.01], [0.71, 4.25, 16.59], [-10.24, 7.75, 16.59], [-2.93, 7.88, 16.69], [-1.74, 5.44, 16.62], [-1.46, 2.78, 16.3], [-12.52, 5.47, 16.65], [-5.43, 9.03, 16.63], [-5.12, 6.37, 16.37], [-4.17, 3.02, 16.69], [-7.74, 6.64, 16.64], [-6.69, 4.18, 16.57], [-9.85, 5.09, 16.24], [-2.79, 9.66, 2.63], [-4.83, 5.69, 2.75], [0.1, 8.54, 2.68], [-7.84, 6.62, 2.4], [3.09, 3.74, 2.62], [-10.78, 5.62, 2.7], [-5.93, 8.6, 2.5], [4.2, 6.69, 2.66], [-2.95, 3.7, 2.62], [1.1, 5.64, 2.66], [0.1, 2.72, 2.65], [-1.91, 6.72, 2.65], [-5.9, 6.75, 5.05], [-1.82, 8.62, 5.06], [-2.91, 5.7, 5.12], [-4.81, 9.72, 5.03], [0.1, 0.66, 4.99], [-7.8, 8.61, 4.96], [-8.89, 5.64, 5.02], [1.15, 3.73, 4.98], [0.04, 6.71, 5.01], [-1.8, 2.6, 4.94], [3.1, 5.54, 4.93], [-4.81, 3.73, 4.99], [-2.83, 9.71, 7.46], [-4.88, 5.78, 7.4], [-5.96, 2.44, 7.32], [-7.8, 6.74, 7.37], [3.19, 3.66, 7.33], [-10.83, 5.67, 7.47], [-5.87, 8.68, 7.53], [-1.86, 0.54, 7.24], [-3.08, 3.67, 7.17], [1.2, 5.51, 7.28], [-0.02, 2.55, 7.17], [-1.97, 6.02, 8.12], [-6.04, 6.82, 9.85], [-1.53, 8.35, 9.64], [-4.49, 10.02, 9.67], [-0.68, 1.31, 9.48], [-8.0, 8.64, 9.75], [-8.76, 5.94, 9.78], [0.27, 3.83, 9.58], [0.45, 6.51, 9.7], [-2.42, 3.44, 9.74], [2.84, 5.16, 9.66], [-5.05, 3.14, 10.0]], "top_of_the_easiest_route_A": [[-4.83, 5.66, 0.28], [-3.94, 8.69, 21.19], [-8.02, 9.75, 20.71], [-11.01, 6.67, 20.82], [-2.58, 4.21, 20.7], [0.56, 7.34, 20.68], [3.6, 5.19, 18.62], [-7.49, 8.6, 18.37], [0.92, 6.16, 18.39], [1.77, 3.11, 19.14], [-9.32, 6.45, 18.86], [-2.06, 6.85, 19.25], [-0.96, 4.06, 18.81], [-0.3, 1.35, 18.57], [-5.5, 10.45, 19.29], [-4.8, 7.58, 18.87], [-3.84, 4.97, 18.5], [-3.01, 1.9, 19.3], [-6.55, 5.34, 19.23], [-6.14, 2.64, 18.61], [-8.75, 3.72, 18.66], [-6.83, 7.6, 20.86], [-7.43, 2.85, 21.2], [-4.1, 6.19, 21.25], [-4.16, 10.4, 0.41], [-1.38, 0.16, 21.08], [-7.83, 8.62, 0.28], [-9.13, 5.1, 21.09], [-0.52, 2.74, 21.1], [-0.83, 5.59, 21.53], [-1.54, 2.36, 0.47], [1.98, 5.35, 20.95], [-4.91, 3.7, 20.84], [-3.78, 7.74, 1.34], [-6.72, 4.47, 1.48], [-9.99, 7.73, 1.39], [-6.85, 10.79, 1.31], [2.17, 7.58, 1.38], [-0.97, 4.75, 1.41], [-6.87, 4.69, 3.84], [-3.87, 7.72, 3.84], [-6.82, 10.64, 3.73], [-9.84, 7.66, 3.76], [-0.92, 4.69, 3.83], [-3.84, 1.65, 3.77], [-3.77, 7.74, 6.32], [-6.81, 4.69, 6.23], [-9.87, 7.66, 6.15], [-6.82, 10.63, 6.17], [-3.84, 1.61, 6.14], [-0.91, 4.73, 6.24], [-6.57, 4.54, 8.69], [-3.81, 7.7, 9.05], [-6.76, 10.72, 8.71], [-9.92, 7.54, 8.56], [-0.64, 4.64, 8.67], [-3.62, 1.49, 8.55], [-3.34, 1.21, 11.54], [-8.71, 9.76, 12.2], [-0.09, 7.58, 12.13], [0.73, 4.93, 11.87], [-10.44, 7.46, 11.41], [-3.17, 8.47, 11.75], [-1.88, 5.9, 10.95], [-0.94, 2.56, 11.99], [-6.67, 11.71, 11.6], [-6.03, 9.02, 11.79], [-4.76, 6.35, 12.35], [-3.55, 4.0, 12.12], [-7.84, 7.1, 11.96], [-6.74, 4.52, 11.48], [-9.65, 4.96, 12.2], [3.76, 5.74, 13.95], [-7.27, 8.49, 14.45], [1.15, 6.07, 14.35], [1.38, 3.35, 14.06], [-9.45, 6.9, 14.11], [-2.18, 7.01, 13.87], [-1.08, 4.57, 13.94], [-0.13, 1.24, 14.38], [-5.72, 10.65, 14.05], [-4.56, 8.22, 14.17], [-3.65, 4.92, 14.75], [-3.2, 2.29, 14.12], [-6.84, 5.87, 14.14], [-5.67, 3.46, 14.01], [-8.35, 3.69, 14.32], [-3.06, 0.62, 16.49], [-8.75, 9.96, 16.12], [-0.34, 7.59, 16.0], [0.68, 4.25, 16.59], [-10.28, 7.74, 16.62], [-2.94, 7.89, 16.69], [-1.75, 5.44, 16.64], [-1.49, 2.77, 16.34], [-12.56, 5.45, 16.63], [-5.45, 9.02, 16.64], [-5.13, 6.38, 16.39], [-4.19, 3.01, 16.7], [-7.76, 6.65, 16.61], [-6.68, 4.2, 16.57], [-9.88, 5.08, 16.28], [-2.81, 9.67, 2.63], [-4.8, 5.67, 2.73], [0.12, 8.52, 2.63], [-7.84, 6.63, 2.38], [3.07, 3.76, 2.6], [-10.79, 5.63, 2.67], [-5.91, 8.6, 2.47], [4.22, 6.71, 2.66], [-2.94, 3.7, 2.63], [1.1, 5.64, 2.65], [0.09, 2.7, 2.66], [-1.89, 6.72, 2.65], [-5.93, 6.79, 4.96], [-1.78, 8.63, 5.04], [-2.95, 5.65, 5.06], [-4.81, 9.7, 5.0], [0.08, 0.71, 4.94], [-7.82, 8.63, 4.92], [-8.88, 5.63, 4.97], [1.17, 3.74, 4.95], [0.09, 6.73, 4.97], [-1.83, 2.66, 5.01], [3.1, 5.56, 4.91], [-4.84, 3.66, 4.91], [-2.71, 9.66, 7.54], [-5.09, 6.06, 7.4], [-3.96, 3.67, 7.44], [-7.8, 6.76, 7.34], [3.18, 3.65, 7.35], [-10.74, 5.54, 7.3], [-5.82, 8.73, 7.51], [-1.76, 0.65, 7.16], [1.28, 5.55, 7.26], [0.1, 2.66, 7.24], [-2.35, 6.08, 7.83], [-6.16, 6.93, 9.84], [-1.49, 8.42, 9.68], [-4.21, 5.32, 9.83], [-4.62, 10.08, 9.71], [-0.56, 1.24, 9.45], [-8.08, 8.71, 9.78], [-8.62, 5.72, 9.76], [1.2, 3.48, 9.68], [0.53, 6.44, 9.71], [-2.36, 3.33, 9.76], [3.12, 5.38, 9.69], [-4.98, 2.92, 10.01]]}, "notes_on_the_results": {"doubts": ["For the Al vacancy, at the interface: the host can rebuild around it into a structure that is 0.22 eV lower in r²SCAN, at the relaxations' settings. That was set aside, so its forms here are only metastable, and a route through rebuilt ones might have a lower top.", "For the Al vacancy, at the interface: in r²SCAN, the cell without the defect is magnetic, which may be an artefact.", "For the Al vacancy, at the interface: the final single point at its lowest form is magnetic, which lowers it by 0.10 eV in r²SCAN, and it wasn't relaxed in that state.", "For the Al vacancy, at the interface: the final single point at its highest point along [010] is magnetic, which lowers it by 0.12 eV in r²SCAN, and it wasn't relaxed in that state.", "For the Al vacancy, at the interface: the final single point at its highest point along [-100] is magnetic, which lowers it by 0.12 eV in r²SCAN, and it wasn't relaxed in that state."]}, "run_times": ["search for forms and paths on the learned potential PET-MAD (149 atoms): 10,917 s on 16 vCPUs (AMD EPYC).", "r²SCAN relaxations of forms, paths and saddles in the DFT code, 58 runs (95 to 149 atoms): 84 to 7,927 s each on 8 vCPUs (AMD EPYC, Intel Xeon).", "search for forms and paths on the learned potential PET-MAD, 14 runs (95 to 149 atoms): 3 to 2,310 s each on 8 vCPUs (AMD EPYC, Intel Xeon).", "r²SCAN single point, with a search for lower electronic states, in the DFT code, 17 runs (149 atoms): 3,719 to 12,395 s each on 16 vCPUs (AMD EPYC, AMD EPYC 9755, Intel Xeon, Intel Xeon 6975P-C).", "PBEsol stresses of the perfect crystal, for its lattice, in the DFT code (6 atoms): 51 s on 16 vCPUs (AMD EPYC).", "PBEsol single point, with a search for lower electronic states, in the DFT code, 2 runs (149 atoms): 237 to 244 s each on 16 vCPUs (AMD EPYC).", "PBEsol single point, with a search for lower electronic states, in the DFT code (149 atoms): 24 s on one H100.", "RPBE stresses of the perfect crystal, for its lattice, in the DFT code (6 atoms): 49 s on 16 vCPUs (AMD EPYC).", "RPBE single point, with a search for lower electronic states, in the DFT code, 3 runs (149 atoms): 562 to 1,382 s each on 16 vCPUs (Intel Xeon).", "r²SCAN single point, with a search for lower electronic states, in the DFT code (150 atoms): 186 s on one H200.", "PBEsol single point, with a search for lower electronic states, in the DFT code (150 atoms): 24 s on one H200.", "RPBE single point, with a search for lower electronic states, in the DFT code (150 atoms): 48 s on one H200.", "r²SCAN single point, with a search for lower electronic states, in the DFT code, 10 runs (95 to 96 atoms): 247 to 417 s each on 8 vCPUs (AMD EPYC).", "PBEsol single point, with a search for lower electronic states, in the DFT code, 4 runs (95 to 96 atoms): 120 to 219 s each on 8 vCPUs (AMD EPYC).", "RPBE single point, with a search for lower electronic states, in the DFT code, 4 runs (95 to 96 atoms): 129 to 164 s each on 8 vCPUs (AMD EPYC)."]}